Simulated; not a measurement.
{"formula": "AcNpN3", "space_group": "R-3c", "property": "magnetic ordering temperature, exchange couplings and magnons", "method": {"name": "r²SCAN linear response, with a classical Monte Carlo", "program": "The DFT code and UppASD 6.0.2", "known_error": "Our tests had too few crystals with such spins to give its error."}, "notes": ["The spins are turned slightly, with all the electrons free to relax, and the energy is mapped on E = −Σ J e·e over pairs of unit vectors, so a positive J favours parallel spins.", "The response is on a k-mesh of 125 points, with 112 empty bands and a smearing of 0.05 eV.", "The Curie–Weiss temperature is much rougher than an ordering temperature, and can have the wrong sign where couplings compete.", "With the same couplings, quantum spins S would have mean-field and Curie–Weiss temperatures (S + 1)/S times as large as these classical ones.", "The remaining notes are on the crystal's structure and ground state.", "A partly filled 5f shell has several states in r²SCAN, and a calculation can end in one that is up to 0.1 eV per atom above the lowest, with another gap and another ranking of the magnetic orders.", "The ground state's moments on neptunium are the spins alone, without the orbital moments that spin–orbit coupling brings. The real moments on neptunium, and their order, may be quite different, or they may vanish.", "r²SCAN puts the filled 5f levels of neptunium too high and the empty ones too low, so the real gap may be much wider than r²SCAN's.", "With spin–orbit coupling a gap in r²SCAN is usually too narrow, so it needn't be nearer the real one than the gap without.", "r²SCAN can choose the wrong magnetic order, or give one to a crystal that really has none."], "caution": "Some of these results are doubtful; see the notes after them.", "values": {"neel_temperature_K": null}, "structure": {"cell": {"a": 6.058, "c": 14.615}, "sites": [["Ac", "6a", 0, 0, 0.25], ["Np", "6b", 0, 0, 0], ["N", "18e", 0.4423, 0, 0.25]], "relaxed_in": "r²SCAN", "starting_structure": "a guess, made by putting other elements into another crystal's structure, and relaxing or resizing it with learned potentials"}, "ground_state": {"method": "r²SCAN", "program": "dft", "energy_above_hull_meV_per_atom": 0, "magnetic_order": "antiferromagnetic"}, "notes_on_the_results": {"notes": ["Because of the f moments of Np, none of the figures below is given as a value.", "In this calculation it is an insulator. Its spins are Np 1.13 μB, with what they induce around them. Spin–orbit coupling is left out, and the functional describes the f moments of Np badly, so what follows may be far from the truth.", "The chief couplings in meV, each with the first atom's number of such neighbours and how their spins lie: Np–Np −10.5 (6 at 4.26 Å, opposed), −0.42 (6 at 6.00 Å, parallel), −0.40 (6 at 6.06 Å, parallel), +0.5 (6 at 8.52 Å, parallel).", "All of one atom's couplings add up to: Np +61.1 meV. In such a sum each counts as positive where it favours this order. The model fades them out between 7 and 14 Å, and each sum is of the faded ones, though the chief couplings are given whole. In the model, parallel spins lie 63 meV per spin above this order, with the structure held.", "In the model this order is stable against every small turn, so no spiral, canting or other order lies lower.", "In a classical Monte Carlo (UppASD) it orders at 172 K, against 236 K in mean field. The Curie–Weiss temperature is −254 K for these classical spins.", "Magnons, by UppASD's linear spin-wave theory without anisotropy: their band is 113 meV wide, and long waves travel at 42 km/s."]}, "run_times": {"this_property": ["r²SCAN single point (10 atoms, 98 k-points, spin-polarised, light settings): 42 s on 4 vCPUs (Intel Xeon).", "r²SCAN single point with exchange couplings (10 atoms, 5×5×5 k-mesh, spin-polarised): 1.8 min on 16 vCPUs (Intel Xeon).", "UppASD, classical Heisenberg Monte Carlo temperature scan with the model's ground state and spin waves (2 spins and 146 couplings per cell, supercells of some thousands of spins): 33 s on 16 vCPUs (AMD EPYC).", "Together these used 40 vCPU-minutes."]}}